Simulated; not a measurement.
{"series": "Pairs of As on a site of Si with a defect on a site of Si in 4H-SiC, at the charge -1", "what_changes": "the partner", "about": "These values are gathered from the members' own records, and the series may have further members that aren't given here. A pair of members is compared in the methods that have both. The methods disagree on it if two put it in opposite orders, each by more than any stated margin, and it's otherwise too close to tell if one is within that margin. Signs are counted likewise. A percentage is null where the mean size is within the margin. Agreement between methods doesn't show that they're right.", "quantities": [{"quantity": "the relaxation volume with the Fermi level tied to the valence band's edge, in Å³", "methods_and_checks": ["Plane-wave PAW DFT, from supercells' stresses, with each method on its own lattice. Against measurements, and as a share of their mean size, HSE06 missed the volumes of 12 dopants in Si, Ge, GaAs and diamond by 20% on average, the pressure shifts of 16 levels in Si, Ge, GaAs and InP by 19%, and the traceless dipoles of 6 defects in Si and diamond by 26%, with every clear sign right. Most of those levels' shifts are largely the band's own. No other host was checked, and so no oxide or nitride."], "members": [{"member": "Be on a site of Si", "HSE06": 0.8, "DD-r²SCAN": 1.0, "r²SCAN": 1.0}, {"member": "Mg on a site of Si", "HSE06": 9.5, "DD-r²SCAN": 9.5, "r²SCAN": 9.6}, {"member": "a vacancy of Si", "HSE06": 4.9, "DD-r²SCAN": 4.9, "r²SCAN": 4.9}], "agreement": {"margin": 0.7, "all methods": {"on_each_member's_sign": {"agree": 3, "disagree": 0}, "on_each_pair's_order": {"agree": 3, "disagree": 0}}, "DD-r²SCAN against HSE06": {"on_each_member's_sign": {"agree": 3, "disagree": 0}, "on_each_pair's_order": {"agree": 3, "disagree": 0}, "mean_difference": 0.0667, "mean_absolute_difference_as_percent_of_the_mean_size": 1.3, "mean_absolute_difference_in_changes_between_members_as_percent_of_their_mean_size": 2.3}, "r²SCAN against HSE06": {"on_each_member's_sign": {"agree": 3, "disagree": 0}, "on_each_pair's_order": {"agree": 3, "disagree": 0}, "mean_difference": 0.1, "mean_absolute_difference_as_percent_of_the_mean_size": 2.0, "mean_absolute_difference_in_changes_between_members_as_percent_of_their_mean_size": 2.3}}}]}